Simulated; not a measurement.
{"series": "Adsorption of the hydrides of Ge, As, Se and Br on β-Si₃N₄(0001) with 6.0 F and 6.0 NH per nm²", "what_changes": "the element", "about": "These values are gathered from the members' own records, and the series may have further members that aren't given here. A pair of members is compared in the methods that have both. The methods disagree on it if two put it in opposite orders, each by more than any stated margin, and it's otherwise too close to tell if one is within that margin. Signs are counted likewise. A percentage is null where the mean size is within the margin. Agreement between methods doesn't show that they're right.", "quantities": [{"quantity": "adsorption energy, in eV", "methods_and_checks": ["Plane-wave PAW DFT, with one adsorbate in a periodic slab's cell. A learned potential proposed the poses, r²SCAN+rVV10 relaxed the best, and the other functionals took its lowest structure, which they relaxed again on metals and left as it was elsewhere, so another form may be lower in them. Each value is for the lowest structure found in which the adsorbate stays whole, counted from the clean slab and the free adsorbate, and is negative for binding. A member that reacted in every start, or in effect in its lowest structure, is missing. Reactions weren't searched for and no barrier was calculated, so a member with no remark on a lower product may be only metastable too. Members can also differ in their cell, as each one's coverage shows, and unlike surfaces in their slab's thickness and in how fully they're ended."], "members": [{"member": "GeH4", "note": "0.7 per nm²; no bond to the surface; its class is unchecked against measurements", "r²SCAN+rVV10": -0.26, "rev-vdW-DF2": -0.22, "RPBE-D3": -0.26, "HSE06-D3": -0.32, "ωB97M-V": -0.29}, {"member": "AsH3", "note": "0.7 per nm²; no bond to the surface; its class is unchecked against measurements", "r²SCAN+rVV10": -0.28, "rev-vdW-DF2": -0.24, "RPBE-D3": -0.27, "HSE06-D3": -0.37, "ωB97M-V": -0.31}, {"member": "HBr", "note": "0.7 per nm²; no bond to the surface; its class is unchecked against measurements", "r²SCAN+rVV10": -0.26, "rev-vdW-DF2": -0.22, "RPBE-D3": -0.23, "HSE06-D3": -0.29, "ωB97M-V": -0.26}], "agreement": {"margin": 0.05, "all methods": {"on_each_member's_sign": {"agree": 3, "disagree": 0}, "on_each_pair's_order": {"agree": 0, "disagree": 0, "too_close_to_tell": 3}}, "rev-vdW-DF2 against r²SCAN+rVV10": {"on_each_member's_sign": {"agree": 3, "disagree": 0}, "on_each_pair's_order": {"agree": 0, "disagree": 0, "too_close_to_tell": 3}, "mean_difference": 0.04, "mean_absolute_difference_as_percent_of_the_mean_size": 15.0, "mean_absolute_difference_in_changes_between_members_as_percent_of_their_mean_size": null}, "RPBE-D3 against r²SCAN+rVV10": {"on_each_member's_sign": {"agree": 3, "disagree": 0}, "on_each_pair's_order": {"agree": 0, "disagree": 0, "too_close_to_tell": 3}, "mean_difference": 0.0133, "mean_absolute_difference_as_percent_of_the_mean_size": 5.0, "mean_absolute_difference_in_changes_between_members_as_percent_of_their_mean_size": null}, "HSE06-D3 against r²SCAN+rVV10": {"on_each_member's_sign": {"agree": 3, "disagree": 0}, "on_each_pair's_order": {"agree": 0, "disagree": 0, "too_close_to_tell": 3}, "mean_difference": -0.06, "mean_absolute_difference_as_percent_of_the_mean_size": 22.5, "mean_absolute_difference_in_changes_between_members_as_percent_of_their_mean_size": null}, "ωB97M-V against r²SCAN+rVV10": {"on_each_member's_sign": {"agree": 3, "disagree": 0}, "on_each_pair's_order": {"agree": 0, "disagree": 0, "too_close_to_tell": 3}, "mean_difference": -0.02, "mean_absolute_difference_as_percent_of_the_mean_size": 7.5, "mean_absolute_difference_in_changes_between_members_as_percent_of_their_mean_size": null}}}]}